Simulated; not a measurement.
{"formula": "SrYCu2", "space_group": "P4/mmm", "property": "plasma frequency and Fermi velocity", "method": {"name": "r²SCAN", "program": "The DFT code and BoltzTraP2 26.3.1", "known_error": "In our tests on 28 metals, its plasma frequencies missed the measured ones by 13% in the median and were mostly too high, most of all in the magnets Fe and FeSn, at 1.7 and 2.6 times the measured."}, "notes": ["BoltzTraP2 interpolated the bands from 216 irreducible k-points. The sums over the Fermi surface are at 300 K, without spin–orbit coupling. The plasma frequency is Drude's, unscreened. All electrons are taken to have one mean free path λ, which isn't calculated. Correlations that make electrons heavier are left out."], "values": {"plasma_frequency_eV": 4.64, "rms_fermi_velocity_1e5_m_per_s": 4.61, "resistivity_times_mean_free_path_1e-16_ohm_m2": 11.1, "lowest_plasma_frequency_eV": 4.02, "highest_plasma_frequency_eV": 4.93, "resistivity_times_mean_free_path_along_best_axis_1e-16_ohm_m2": 9.98, "resistivity_times_mean_free_path_along_worst_axis_1e-16_ohm_m2": 14.4}, "structure": {"cell": {"a": 3.615, "c": 7.236}, "sites": [["Sr", "1a", 0, 0, 0], ["Y", "1b", 0, 0, 0.5], ["Cu", "2h", 0.5, 0.5, 0.3072]], "relaxed_in": "r²SCAN", "starting_structure": "a guess, made by putting other elements into a known structure and scaling its cell"}, "ground_state": {"method": "r²SCAN", "program": "dft", "energy_above_hull_meV_per_atom": 110, "magnetic_order": "none"}, "notes_on_the_results": {"notes": ["The plasma frequency is 4.93 eV in the ab plane and 4.02 along c, with a root mean square of 4.64. On their own k-mesh, these sums have 0.92 states per eV and atom at the Fermi level.", "The resistivity times λ is 9.98 × 10⁻¹⁶ Ω m² in the ab plane and 14.4 along c, with a harmonic mean of 11.1."]}, "run_times": {"this_property": ["r²SCAN single point with band energies, 3 runs (4 atoms, 486 k-points): from 10 s (bands at 90 k-points) to 24 s (bands at 320 k-points) on 4 vCPUs (AMD EPYC), summing to 52 s.", "BoltzTraP2, band interpolation and Boltzmann transport, 2 runs (4 atoms, 4 bands): 5 s (216 irreducible k-points) and 8 s (90 irreducible k-points) on 4 vCPUs (AMD EPYC).", "Together these used 4.3 vCPU-minutes."]}}